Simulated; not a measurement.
{"series": "Diffusion of Cr along the (11-21)[1-100] symmetric tilt boundary of metals", "what_changes": "the host", "about": "These values are gathered from the members' own records, and the series may have further members that aren't given here. A pair of members is compared in the methods that have both. The methods disagree on it if two put it in opposite orders, each by more than any stated margin, and it's otherwise too close to tell if one is within that margin. Signs are counted likewise. A percentage is null where the mean size is within the margin. Agreement between methods doesn't show that they're right.", "quantities": [{"quantity": "activation energy in the easiest direction, in eV", "methods_and_checks": [{"for": ["Co (hcp)"], "about": "Each activation energy counts from the lowest state in its own cell, so a boundary that binds the mover can have a higher one than the crystal and still carry more. H, B, C, N and O were made to travel only as interstitials. This sort missed its lab check, of activation energies in metals. Differences between guests in one metal were off by 0.41 eV, or 148% of their measured size. Differences between metals' self-diffusion were off by 0.50 eV, or 54% of their measured size. Most guests' measurements are of the triple product, which includes segregation, and were compared with the route's top over the guest in the perfect crystal. The median of three of our higher-energy boundaries stood for a polycrystal. Each was taken in its easiest direction, though a real polycrystal needs the harder ones too."}, {"for": ["Ru (hcp)"], "about": "r²SCAN forms and saddles in the DFT code, from a learned potential's search, with the other methods as single points on those structures, scaled to their own lattices. They're at 0 K, with one defect in a small periodic cell. Each activation energy counts from the lowest state in its own cell, so a boundary that binds the mover can have a higher one than the crystal and still carry more. H, B, C, N and O were made to travel only as interstitials. This sort missed its lab check, of activation energies in metals. Differences between guests in one metal were off by 0.41 eV, or 148% of their measured size. Differences between metals' self-diffusion were off by 0.50 eV, or 54% of their measured size. Most guests' measurements are of the triple product, which includes segregation, and were compared with the route's top over the guest in the perfect crystal. The median of three of our higher-energy boundaries stood for a polycrystal. Each was taken in its easiest direction, though a real polycrystal needs the harder ones too."}], "members": [{"member": "Co (hcp)"}, {"member": "Ru (hcp)", "r²SCAN": 3.19, "PBEsol": 3.42, "RPBE": 2.98}]}, {"quantity": "segregation energy of the lowest state, in eV (negative where it's bound)", "methods_and_checks": [{"for": ["Co (hcp)"], "about": "Each activation energy counts from the lowest state in its own cell, so a boundary that binds the mover can have a higher one than the crystal and still carry more. H, B, C, N and O were made to travel only as interstitials. This sort missed its lab check, of activation energies in metals. Differences between guests in one metal were off by 0.41 eV, or 148% of their measured size. Differences between metals' self-diffusion were off by 0.50 eV, or 54% of their measured size. Most guests' measurements are of the triple product, which includes segregation, and were compared with the route's top over the guest in the perfect crystal. The median of three of our higher-energy boundaries stood for a polycrystal. Each was taken in its easiest direction, though a real polycrystal needs the harder ones too."}, {"for": ["Ru (hcp)"], "about": "r²SCAN forms and saddles in the DFT code, from a learned potential's search, with the other methods as single points on those structures, scaled to their own lattices. They're at 0 K, with one defect in a small periodic cell. Each activation energy counts from the lowest state in its own cell, so a boundary that binds the mover can have a higher one than the crystal and still carry more. H, B, C, N and O were made to travel only as interstitials. This sort missed its lab check, of activation energies in metals. Differences between guests in one metal were off by 0.41 eV, or 148% of their measured size. Differences between metals' self-diffusion were off by 0.50 eV, or 54% of their measured size. Most guests' measurements are of the triple product, which includes segregation, and were compared with the route's top over the guest in the perfect crystal. The median of three of our higher-energy boundaries stood for a polycrystal. Each was taken in its easiest direction, though a real polycrystal needs the harder ones too."}], "members": [{"member": "Co (hcp)"}, {"member": "Ru (hcp)", "r²SCAN": -0.24, "PBEsol": -0.21, "RPBE": -0.19}]}, {"quantity": "activation energy in the easiest direction less the perfect crystal's, in eV", "methods_and_checks": [{"for": ["Co (hcp)"], "about": "Each activation energy counts from the lowest state in its own cell, so a boundary that binds the mover can have a higher one than the crystal and still carry more. H, B, C, N and O were made to travel only as interstitials. This sort missed its lab check, of activation energies in metals. Differences between guests in one metal were off by 0.41 eV, or 148% of their measured size. Differences between metals' self-diffusion were off by 0.50 eV, or 54% of their measured size. Most guests' measurements are of the triple product, which includes segregation, and were compared with the route's top over the guest in the perfect crystal. The median of three of our higher-energy boundaries stood for a polycrystal. Each was taken in its easiest direction, though a real polycrystal needs the harder ones too."}, {"for": ["Ru (hcp)"], "about": "r²SCAN forms and saddles in the DFT code, from a learned potential's search, with the other methods as single points on those structures, scaled to their own lattices. They're at 0 K, with one defect in a small periodic cell. Each activation energy counts from the lowest state in its own cell, so a boundary that binds the mover can have a higher one than the crystal and still carry more. H, B, C, N and O were made to travel only as interstitials. This sort missed its lab check, of activation energies in metals. Differences between guests in one metal were off by 0.41 eV, or 148% of their measured size. Differences between metals' self-diffusion were off by 0.50 eV, or 54% of their measured size. Most guests' measurements are of the triple product, which includes segregation, and were compared with the route's top over the guest in the perfect crystal. The median of three of our higher-energy boundaries stood for a polycrystal. Each was taken in its easiest direction, though a real polycrystal needs the harder ones too."}], "members": [{"member": "Co (hcp)"}, {"member": "Ru (hcp)", "r²SCAN": -1.79, "PBEsol": -1.78, "RPBE": -1.61}]}, {"quantity": "activation energy of that mover's dilute flux in the easiest direction less the perfect crystal's, in eV (with the segregation energy counted)", "methods_and_checks": [{"for": ["Co (hcp)"], "about": "Each activation energy counts from the lowest state in its own cell, so a boundary that binds the mover can have a higher one than the crystal and still carry more. H, B, C, N and O were made to travel only as interstitials. This sort missed its lab check, of activation energies in metals. Differences between guests in one metal were off by 0.41 eV, or 148% of their measured size. Differences between metals' self-diffusion were off by 0.50 eV, or 54% of their measured size. Most guests' measurements are of the triple product, which includes segregation, and were compared with the route's top over the guest in the perfect crystal. The median of three of our higher-energy boundaries stood for a polycrystal. Each was taken in its easiest direction, though a real polycrystal needs the harder ones too."}, {"for": ["Ru (hcp)"], "about": "r²SCAN forms and saddles in the DFT code, from a learned potential's search, with the other methods as single points on those structures, scaled to their own lattices. They're at 0 K, with one defect in a small periodic cell. Each activation energy counts from the lowest state in its own cell, so a boundary that binds the mover can have a higher one than the crystal and still carry more. H, B, C, N and O were made to travel only as interstitials. This sort missed its lab check, of activation energies in metals. Differences between guests in one metal were off by 0.41 eV, or 148% of their measured size. Differences between metals' self-diffusion were off by 0.50 eV, or 54% of their measured size. Most guests' measurements are of the triple product, which includes segregation, and were compared with the route's top over the guest in the perfect crystal. The median of three of our higher-energy boundaries stood for a polycrystal. Each was taken in its easiest direction, though a real polycrystal needs the harder ones too."}], "members": [{"member": "Co (hcp)"}, {"member": "Ru (hcp)", "r²SCAN": -2.03, "PBEsol": -1.98, "RPBE": -1.79}]}]}